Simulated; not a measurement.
{"formula": "BaAu2Te2", "space_group": "Pnma", "property": "effective masses", "method": {"name": "r²SCAN+rVV10 without spin–orbit coupling or phonons, as the bare bands' conductivity masses, averaged over each edge's carriers at 300 K", "program": "The DFT code and BoltzTraP2 26.3.1", "known_error": "In our tests against HSE06 with spin–orbit coupling, r²SCAN's mean masses were 8% off for the electrons of 12 semiconductors and 13% off for the holes of nine, which were mostly too light."}, "notes": ["A carrier's mass is the harmonic mean over directions.", "The distance to the next band is the least at one k-point, among the states within 0.1 eV of the edge.", "Spin–orbit coupling on its heavy atoms can change the masses markedly.", "The remaining notes are on the crystal's structure and ground state.", "Without spin–orbit coupling, a narrow gap in r²SCAN+rVV10 of a compound of Sb, Te, Hg or Tl can be too wide as well as too narrow.", "With spin–orbit coupling a gap in r²SCAN+rVV10 is usually too narrow, so it needn't be nearer the real one than the gap without."], "caution": "The crystal's structure or ground state is in some doubt; see the notes after the results.", "values": {"electron_mass_mₑ": 0.17, "electron_masses_by_direction_mₑ": {"along c": 0.12, "along b": 0.14, "along a": 0.42}, "electron_density_of_states_mass_mₑ": 0.22, "effective_density_of_conduction_states_at_300_K_per_cm3": 2.6e+18, "conduction_bottom_at": "Γ", "distance_to_the_next_conduction_band_eV": 0.09, "hole_mass_mₑ": 0.52, "hole_masses_by_direction_mₑ": {"along b": 0.22, "along a": 1.3, "along c": 2.0}, "hole_density_of_states_mass_mₑ": 0.91, "effective_density_of_valence_states_at_300_K_per_cm3": 2.2e+19, "valence_top_at": "Γ", "distance_to_the_next_valence_band_eV": 0.02}, "structure": {"cell": {"a": 10.638, "b": 4.634, "c": 11.696}, "sites": [["Ba", "4c", 0.2307, 0.25, 0.1831], ["Au", "4c", 0.4025, 0.25, 0.8722], ["Au", "4c", 0.4201, 0.25, 0.4817], ["Te", "4c", 0.0493, 0.25, 0.8152], ["Te", "4c", 0.1647, 0.25, 0.4793]], "relaxed_in": "r²SCAN+rVV10", "starting_structure": "a guess, made by putting other elements into another crystal's structure, and relaxing or resizing it with learned potentials"}, "ground_state": {"method": "r²SCAN+rVV10", "program": "dft", "energy_above_hull_meV_per_atom": 52, "magnetic_order": "none"}, "notes_on_the_results": {"notes": ["The remaining notes are on the crystal's structure and ground state.", "The ground state's band edges weren't searched for again with spin–orbit coupling, so its gap with that may be too wide."]}, "run_times": {"this_property": ["r²SCAN+rVV10 single point with band energies, 6 runs (20 atoms, 40 k-points): from 18 s (bands at 28 k-points) to 1.7 min (bands at 320 k-points) on 16 vCPUs, summing to 6.2 min.", "BoltzTraP2, band interpolation and Boltzmann transport (20 atoms, 6 bands, 530 irreducible k-points): 11 s on 4 vCPUs (AMD EPYC).", "Together these used 99 vCPU-minutes."]}}